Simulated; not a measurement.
{"formula": "Sr12Cu5In", "space_group": "Immm", "property": "Bader charges", "method": {"name": "r²SCAN, with Bader's analysis of the density", "program": "our DFT code", "known_error": "In our tests on over 100 crystals, our DFT code's and VASP's mean charges of an element differed by 0.01 e in the median, and by about 0.3 e at most, in perchlorates, where our DFT code's match a calculation with all the electrons."}, "notes": ["Sites are numbered by element in the order of the structure's list, and are given only where an element's atoms differ by 0.05 e or more.", "A Bader charge is not an oxidation state: in a salt it's usually smaller, and in an alloy it also counts how the atoms share the space.", "Our own script averages the atoms' charges, and gives any maximum of the density on a bond between two like atoms of a non-metal or metalloid to those atoms.", "Electrons between the atoms, as in an electride, count as an atom's unless the density has a maximum there."], "caution": "Some of these results are doubtful; see the notes after them.", "structure": {"cell": {"a": 10.622, "b": 10.842, "c": 11.357}, "sites": [["Sr", "8l", 0, 0.1866, 0.22], ["Sr", "8m", 0.3031, 0, 0.3255], ["Sr", "8n", 0.2966, 0.1861, 0], ["Cu", "2a", 0, 0, 0], ["Cu", "4g", 0, 0.3857, 0], ["Cu", "4j", 0.5, 0, 0.1071], ["In", "2c", 0.5, 0.5, 0]], "relaxed_in": "r²SCAN", "starting_structure": "a guess, made by putting other elements into a known structure and scaling its cell"}, "values": {"mean_charges_e": {"Sr": null, "Cu": -1.62, "In": -2.72}, "charges_of_unlike_sites_e": {"Cu1": -1.96, "Cu2": -1.5, "Cu3": -1.56}, "mean_basin_volumes_Å3": {"Sr": 28.3, "Cu": 41.6, "In": 74.3}, "electrons_outside_the_atoms_per_formula_unit": null}, "ground_state": {"method": "r²SCAN", "program": "our DFT code", "energy_above_hull_meV_per_atom": 77, "magnetic_order": "none"}, "notes_on_the_results": {"notes": ["The density has maxima away from the nuclei, whose 1.60 electrons per formula unit belong to no atom.", "Some are so faint that a small change of the density could remove them. Sr has +1.03 e with them and about +0.90 without, so its charge is not settled.", "The basins leave out 5% of the cell, where the density is under 0.001 electrons per bohr³ or belongs to no atom.", "The remaining notes are on the crystal's structure and ground state.", "The crystal's relaxation moved far from the starting structure."]}, "run_times": {"this_property": ["Our DFT code, r²SCAN single point with Bader charges (18 atoms, 192 k-points): 55 s on 16 vCPUs (Intel Xeon)."]}}